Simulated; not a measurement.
{"film": "amorphous In–Ga–Zn oxide (In:Ga:Zn = 1:2:1)", "defect": "one added F", "series": "Added F atoms in amorphous In–Ga–Zn oxide (In:Ga:Zn = 1:2:1), from site to site", "method": "Plane-wave PAW DFT in our DFT code, at the one k-point (¼, ¼, ¼) and at the film's own fixed lattice. r²SCAN found the structures, with the middle of a smooth cutoff at 330 eV in the searches and then at 540 eV. HSE06, DD-PBE0 and HISS are single points at those structures, at 510 eV. DD-PBE0 has 1/ε∞ = 0.287 of exact exchange, by the film's calculated ε∞, and HISS is a double range-separated hybrid. An even number of electrons was relaxed without spin, and then tested for a lower magnetic state in r²SCAN, but not in the hybrids. \"HSE06, relaxed\" is no single point, but has each structure converged again in HSE06. At each charge DFT relaxed starting structures about the site. Where a first round of those gave a form of the wanted sort, with an even number of electrons, a learned potential proposed more. The lowest form of that sort was taken, which needn't be the lowest in the cell. Where hops were searched, it then settled, step by step, into any lower minimum that it reaches with its charge kept, either over less than 0.2 eV or, if that minimum is no hop away, by a way no higher than its lowest hop. The film wasn't annealed about it. Only the ion F⁻ was searched, between the film's atoms or in the place of an O that it pushes out. The first starts lay within about 3.5 Å of the chosen O, and were followed wherever they relaxed to. A hop moves the defect by over 1.5 Å, or changes which anions are bonded to each other. It keeps its charge all the way, and in r²SCAN has a barrier back of at least 0.15 eV. Ways on which the charge leaves for a band weren't aimed at, and don't count. A move of under 2.5 Å counts only if the ion both loses a metal and gains one. Changing places with an O was hardly searched. A hop may only cross the void that it's in, and leaving that can take several times as much, so the lowest doesn't show how mobile it is. A hop's barrier is r²SCAN's highest saddle over the start, with no zero-point energy or correction for images. Where it has several, those within 0.1 eV of that one were tested too, and some lower ones, as where its prefactor is large. Its rate adds the waiting time over any of them that lengthens the wait by a quarter or more in some method. An untested one may still be the slowest. A rate is along that one way, and counts no time in any minimum but the start. A hop's end may fall further. A single hop may be undone, so these aren't the activation energies of diffusion. Climbing-image nudged elastic bands (NEBs) ran towards the likeliest neighbouring minima. A saddle was sought at each hump, and any that converged was relaxed down both sides, until saddles, or NEBs with no hump, joined the two ends, or a few rounds had run. The lowest hops found are given, with each sort of end in turn. Rates are from harmonic transition-state theory with quantum modes and no thermal expansion, times Skodje and Truhlar's tunnelling factor for a parabolic barrier. A prefactor is one saddle's rate divided by exp(−barrier/kT), so it includes the zero-point energy, which the barrier leaves out. Every method's rate has r²SCAN's prefactor, in which any other mode within 15 cm⁻¹ of zero counts as 15. The modes are the whole cell's, at the lower cutoff. Structures and charges are r²SCAN's. A way that was still unjoined after a few rounds of NEBs was dropped, unless those put it under every joined hop, in which case more were run. In, Ga and Zn count as bonded to O, F or N within 2.65, 2.35 and 2.5 Å, and to Cl within 0.35 more. Two anions are bonded within 2.1 Å, or 2.3 with Cl. A metal's count of O leaves out an added O₂. Its bond to O is broken or made if it passes that length by 0.15 Å on both sides.", "film's_making": "The film is modelled by 8 cubic, periodic and stoichiometric cells of 171 atoms, with no surface and no hydrogen of their own. A learned potential cooled each from a melt, at 10 K/ps from 1,900 to 700 K, at no pressure. r²SCAN relaxed the cells to zero pressure, though a cube keeps a shear stress of about 1 GPa, and aged them: it put a vacancy (neutral, and +2) or a proton at each O, or a hydride beside each metal atom, relaxed, undid that and relaxed again, and kept any form that was over 0.04 eV lower with no O–O or metal–metal bond. A wider search can still find lower ones. A sputtered or ALD film isn't made so, and its structure may differ.", "known_errors": "At 14 sites of seven such defects in two compositions, r²SCAN's search was repeated with about twice the starts and paths. Two, of F and Cl in an O's place, found lower starts and hadn't ended. Of the others' 14 lowest barriers, eight stayed within 0.05 eV, and six fell, by 3 to 23%, so a lower hop is often missed. Converged again in cells four times as large, in r²SCAN at the lower cutoff, 13 barriers moved by 0.06 eV (root mean square; 4% of their mean), and one of them by about 20%. Another, which moves 26 atoms, didn't converge there. At the same structures, 94 r²SCAN barriers, none of them O₂'s, differed in VASP by 0.05 eV (root mean square; 4% of their mean), and the oxide ion's by 9%. Against the RPA at the same structures, 131 barriers of F, Cl, N₂ and the oxide ion differed by 8% in r²SCAN, 4% in HSE06, 5% in DD-PBE0 and 14% in HISS (root mean squares, over their mean of 1.3 eV). These defects' prefactors weren't tested, and nor was the harmonic approximation.", "lab_check": "We know of no measured barrier or rate that is surely this defect's, so these values are unchecked.", "cell": {"atoms": "In18 Ga36 Zn18 O99", "side_Å": 12.93, "film's_density_g/cm³": 5.66}, "site": "cell 8, site 113, an O that was chosen at random, apart from its cell's others", "charges": [{"charge": "−1", "start": {"it_is": "a fluoride ion", "its_anions": [{"atom": "F", "its_metals_(and_how_many_O_each_has)": "Ga at 1.81 Å (3 O)", "Bader_charge_e": -0.77}]}, "search": "21 relaxations at neighbouring places, 29 NEBs and 37 saddles, some of which may be the same", "hops": [{"hop": "F moves to another place", "its_move_Å": 3.07, "its_metals": {"kept": "none", "lost": "Ga", "gained": "InGa"}, "saddles_on_the_way": 4, "film's_change": {"furthest_move": "F by 3.07 Å", "move_over_0.5_Å": "1 F, 8 O, 1 In and 1 Zn", "bonds_broken": "4 In–O, 1 Ga–O and 2 Zn–O", "bonds_made": "2 Ga–O and 3 Zn–O"}, "saddle": {"its_unstable_mode_moves_most": "F", "its_anions": [{"atom": "F", "its_metals_(and_how_many_O_each_has)": "In at 2.10 Å (4 O)", "Bader_charge_e": -0.8}], "atoms_within_3.5_Å_of_the_moving_F_xyz": "F 0.00 0.00 0.00; In -0.07 -0.01 2.10; O 0.79 -1.86 1.62; Ga -0.50 -2.52 0.34; O 1.37 1.49 1.69; Ga 2.52 1.08 0.31; O 0.42 -2.40 -1.30; O -1.97 -1.64 1.20; O -0.87 2.63 -0.72; O -1.88 1.06 2.06; O 3.00 -0.60 -0.32; O -2.18 -0.75 -2.41; Ga 0.86 3.13 -0.93; Ga -3.07 -0.19 1.42; Zn 2.47 -2.25 0.58; O 2.38 2.13 -1.18; Zn -1.88 2.77 0.86; Ga -1.09 -2.30 -2.39", "imaginary_wavenumber_cm⁻¹": 102}, "end": {"it_is": "a fluoride ion", "its_anions": [{"atom": "F", "its_metals_(and_how_many_O_each_has)": "Ga at 1.99 Å (4 O), In at 2.25 Å (5 O)", "Bader_charge_e": -0.79}]}, "end_over_the_start_eV": {"r²SCAN": 0.89, "HSE06": 0.86, "DD-PBE0": 0.89, "HISS": 1.0, "HSE06, relaxed": 0.85}, "barrier_eV": {"r²SCAN": 1.09, "HSE06": 1.06, "DD-PBE0": 1.1, "HISS": 1.18, "HSE06, relaxed": 1.06}, "barrier's_range_across_methods": {"eV": 0.13, "percent_of_their_mean": 12}, "zero-point_change_eV": -0.03, "rates": {"100 °C": {"prefactor_THz": 15.0, "log10_of_the_rate_per_second": {"r²SCAN": -1.6, "HSE06": -1.2, "DD-PBE0": -1.6, "HISS": -2.8, "HSE06, relaxed": -1.1}, "range_in_decades": 1.7}, "250 °C": {"prefactor_THz": 13.0, "log10_of_the_rate_per_second": {"r²SCAN": 2.6, "HSE06": 2.9, "DD-PBE0": 2.6, "HISS": 1.7, "HSE06, relaxed": 3.0}, "range_in_decades": 1.2}, "400 °C": {"prefactor_THz": 13.0, "log10_of_the_rate_per_second": {"r²SCAN": 4.9, "HSE06": 5.1, "DD-PBE0": 4.9, "HISS": 4.2, "HSE06, relaxed": 5.2}, "range_in_decades": 1.0}}}, {"hop": "F moves to another place", "its_move_Å": 2.77, "its_metals": {"kept": "none", "lost": "Ga", "gained": "Ga"}, "saddles_on_the_way": 4, "film's_change": {"furthest_move": "F by 2.77 Å", "move_over_0.5_Å": "1 F, 8 O, 1 Ga and 1 Zn", "bonds_broken": "3 In–O, 4 Ga–O and 1 Zn–O", "bonds_made": "3 Ga–O and 2 Zn–O"}, "saddle": {"its_unstable_mode_moves_most": "F", "its_anions": [{"atom": "F", "its_metals_(and_how_many_O_each_has)": "Ga at 1.85 Å (3 O)", "Bader_charge_e": -0.8}], "atoms_within_3.5_Å_of_the_moving_F_xyz": "F 0.00 0.00 0.00; Ga -0.01 -1.11 -1.48; Ga -0.03 -2.38 0.90; O 1.22 -2.16 -0.62; O -1.60 -0.38 -2.06; O -1.55 -1.60 1.70; O -0.25 2.81 -0.37; O 1.29 -1.54 2.06; O 1.70 1.73 1.66; In 0.78 0.29 2.87; O -1.13 1.17 2.54; Ga -2.37 -0.01 1.88; Ga -2.76 0.83 -1.25; O -3.09 1.10 0.54; Zn -1.28 2.87 1.23; O -1.15 -3.14 -0.42; O 0.58 -0.83 -3.26", "imaginary_wavenumber_cm⁻¹": 82}, "end": {"it_is": "a fluoride ion", "its_anions": [{"atom": "F", "its_metals_(and_how_many_O_each_has)": "Ga at 1.81 Å (3 O)", "Bader_charge_e": -0.79}]}, "end_over_the_start_eV": {"r²SCAN": 0.48, "HSE06": 0.43, "DD-PBE0": 0.47, "HISS": 0.58, "HSE06, relaxed": 0.39}, "barrier_eV": {"r²SCAN": 1.19, "HSE06": 1.15, "DD-PBE0": 1.19, "HSE06, relaxed": 1.14}, "barrier's_range_across_methods": {"eV": 0.15, "percent_of_their_mean": 13}, "zero-point_change_eV": -0.02, "other_saddles_that_slow_it": [{"over_r²SCAN's_highest_eV": {"r²SCAN": -0.04, "HSE06": 0.03, "DD-PBE0": 0.06, "HISS": 0.15}, "imaginary_wavenumber_cm⁻¹": 102, "zero-point_change_eV": -0.06, "prefactor_THz": {"100 °C": 77.0, "250 °C": 59.0, "400 °C": 53.0}}], "rates": {"100 °C": {"prefactor_THz": 25.0, "log10_of_the_rate_per_second": {"r²SCAN": -2.7, "HSE06": -2.4, "DD-PBE0": -3.1, "HISS": -5.7, "HSE06, relaxed": -2.3}, "range_in_decades": 3.4}, "250 °C": {"prefactor_THz": 24.0, "log10_of_the_rate_per_second": {"r²SCAN": 1.9, "HSE06": 2.0, "DD-PBE0": 1.6, "HISS": -0.2, "HSE06, relaxed": 2.1}, "range_in_decades": 2.3}, "400 °C": {"prefactor_THz": 23.0, "log10_of_the_rate_per_second": {"r²SCAN": 4.4, "HSE06": 4.5, "DD-PBE0": 4.2, "HISS": 2.8, "HSE06, relaxed": 4.6}, "range_in_decades": 1.7}}, "notes": ["Its rates count the other saddle given too, while the barrier and the prefactor beside them are those of r²SCAN's highest alone. A height over it is from single points at both saddles, as the search left them, with spin tested only at a narrow gap. Relaxed HSE06 takes HSE06's."]}], "barriers_of_the_other_hops_that_were_found,_in_r²SCAN_at_the_lower_cutoff_eV": [1.3, 1.93, 2.14], "notes": ["r²SCAN's search also met a minimum 0.18 eV under the start, with the defect 4.4 Å away and 6 of the atoms moved by over 0.5 Å."]}], "note_on_the_runs": "A run of rough relaxations has up to four, with the time of all and the steps of the longest.", "run_times": ["rough r²SCAN relaxations of a search, in our DFT code, 6 runs (172 atoms): 139 to 1,971 s each on 4 vCPUs (AMD EPYC, Intel Xeon).", "rough r²SCAN bands, with their saddles and descents, in our DFT code, 29 runs (172 atoms): 425 to 6,187 s each on 4 vCPUs (AMD EPYC, Intel Xeon).", "r²SCAN saddle search and single point, in our DFT code, 2 runs (172 atoms): 244 to 325 s each on 8 vCPUs (AMD EPYC, Intel Xeon).", "single points in HSE06, DD-PBE0, HISS, with the search for lower states, in our DFT code, 4 runs (172 atoms): 793 to 2,001 s each on 16 vCPUs (AMD EPYC, Intel Xeon).", "HSE06 saddle search and single point, in our DFT code, 2 runs (172 atoms): 709 to 1,491 s each on 16 vCPUs (AMD EPYC, Intel Xeon).", "r²SCAN relaxation and single point, in our DFT code, 2 runs (172 atoms): 197 to 300 s each on 8 vCPUs (AMD EPYC, Intel Xeon).", "HSE06 relaxation and single point, in our DFT code (172 atoms): 521 s on 16 vCPUs (Intel Xeon).", "the whole cell's rough r²SCAN force constants, by finite differences, in our DFT code, 4 runs (172 atoms): 214 to 259 s each on one H100.", "HSE06 relaxation and single point, in our DFT code (172 atoms): 30 s on one H100.", "single points in r²SCAN, HSE06, DD-PBE0, HISS, with the search for lower states, in our DFT code, 2 runs (172 atoms): 46 to 54 s each on one H100."]}